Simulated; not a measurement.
{"material": "I4/mmm ZrH₂(101) on F-43m BAs(111)B", "family": "metals on semiconductors and insulators", "design": {"substrate": "BAs", "film": "ZrH2", "fit": 1}, "method": "One abrupt interface between two stoichiometric slabs in vacuum, at 0 K, with the film strained to the substrate. Indices are on the axes of each space group's standard setting. Each crystal was relaxed beforehand in r²SCAN+rVV10 in VASP. The learned potential PET-MAD ranked its faces and endings, and with D3 chose the arrangement, and but for magnetic metals and some other magnets set the film's thinning and inner displacements and each slab's far face, which DFT holds as they are. r²SCAN+rVV10 in our DFT code (PAW, 480 eV, dipole correction) relaxed up to 6 Å on each side of the interface, and the same atoms of each slab alone, for up to three pairs of endings. The values are those of the pair with the highest work of separation less the cost of its two cuts, which is the potential's less what the bare slabs gain in DFT. Band edges are those of the unstrained bulk crystals in HSE06, plus any spin–orbit shift from r²SCAN in VASP, lined up by the atoms' potentials in each slab's middle, and followed to the interface along any field there.", "check_against_measurements": {"summary": "The barriers were compared with published measurements on 249 pairs, whatever face was measured and with a pair's two barriers related by its measured gap, and were 0.45 eV off for electrons and 0.53 for holes (root mean square), with the largest misses on wide gaps. Their differences between two substrates under one metal beat predicting none, though for electrons only narrowly without the gaps of over 5 eV, but those between two metals on one substrate didn't: they were 0.44 eV off against 0.38, though 70% of those measured at 0.2 eV or more had the right sign. The works were compared with those of 62 pairs, mostly from liquid drops on ceramics or glass and then raised by 28% (the median by which the solid metals' calculated surface energies exceed their liquids' measured surface tensions), and were 0.76 J/m² too high on average, most of all on nitrides, SiC and diamond, and their differences were worse than predicting none (1.04 against 0.54 J/m²). The dipole is unchecked. Where two metals' barriers were calculated to differ by 0.65 eV or more, the measured difference was typically a third of that, so a ranking of metals is the calculation's, and may not hold in real contacts. The 25 electron barriers that were calculated at 0.6 eV or less, with 1.5 eV or more for holes, were 0.5 eV too low on average. About a fifth of the library was added after this comparison: most of its magnets, ordered alloys and semimetals, every crystal of over 24 atoms, and those with Pr, Nd or a noble gas. Eleven electron barriers with those metals, seven of them Cr's, were then 0.77 eV off, or 0.43 without Cr on BN, which was 2.2 eV too low. Three more were stopped unfinished.", "properties": {"electron barrier": {"bar": "missed, with an error in a change of substrate of 0.63 eV, against a bar of 0.40 and 1.31 for predicting no change", "least_change_taken_as_resolved": "0.65 eV"}, "hole barrier": {"bar": "missed, with an error in a change of substrate of 0.80 eV, against a bar of 0.40 and 1.71 for predicting no change", "least_change_taken_as_resolved": "0.8 eV"}}, "failed": {"a barrier's change between two metals on one substrate": "an error of 0.44 eV, against a bar of 0.40 and 0.38 for predicting no change", "work of separation": "an error in a change of 1.04 J/m², against a bar of 0.45 and 0.54 for predicting no change"}}, "known_limit": "Against measurements of liquid metals on crystals with a gap, this method's works of separation did worse than predicting no change. They are those of ideal, clean faces, and can be many times the measured ones, above all on diamond, SiC and nitrides. Our DFT code often warns that a k-mesh, which is shifted off Γ, lacks the crystal's symmetry. For 107 bulk crystals with that warning, the HSE06 gaps were within 0.1 eV of VASP's. Its effect on the slabs is untested.", "warnings": ["Nothing tests how far the two crystals would react in time, or whether this interface could be grown. Other faces, endings or oxygen contents can give very different values."], "caution": "Some of these results are doubtful; see the notes after them.", "substrate": {"formula": "BAs", "space_group": "F-43m", "lattice_lengths_A": [4.78, 4.78, 4.78], "face": "(111)B", "cells_in_the_ending": 4, "outer_planes_before_relaxing": "B, As₄ at 2.1 Å, B₄ at 2.8 Å", "on_the_relaxed_bare_face": "each element's outermost atom lies at a depth of 0.0 Å for B and 0.5 Å for As", "hse06_gap_eV": 1.75, "r2scan_rvv10_gap_without_spin_orbit_coupling_eV": 1.34, "spin_orbit_coupling_included": true, "bare_ionisation_energy_eV": 5.31, "bare_electron_affinity_eV": 3.56}, "film": {"formula": "ZrH2", "space_group": "I4/mmm", "lattice_lengths_A": [3.508, 3.508, 4.443], "face": "(101)", "cells_in_the_ending": 1, "outer_planes_before_relaxing": "H, Zr at 0.7 Å, H at 1.4 Å, H at 2.8 Å", "on_the_relaxed_bare_face": "each element's outermost atom lies at a depth of 0.0 Å for H and 0.8 Å for Zr", "note": "The lattice lengths are the unstrained crystal's, and the bare levels the strained film's.", "bare_work_function_eV": 3.82}, "fit": "4 cells of ZrH₂(101) on 4 of BAs(111)B, with [1-1-1] along [10-1], in 39.6 Å² and 112 atoms; the film is strained by +3.4% and −3.6% in the plane and +0.4% along its normal", "values": {"electron_barrier_eV": 0.97, "hole_barrier_eV": 0.79, "work_of_separation_J_per_m2": 2.29, "shortest_distance_across_A": 2.36, "interface_dipole_eV": -0.71}, "standard_errors": {}, "definitions": {"electron_barrier_eV": "The substrate's conduction edge less the Fermi level.", "hole_barrier_eV": "The Fermi level less the substrate's valence edge.", "work_of_separation_J_per_m2": "The energy to part the interface into two relaxed slabs, with the film still strained.", "shortest_distance_across_A": "The shortest distance between an atom of the substrate and one of the film.", "interface_dipole_eV": "How far joining raises the film's levels against the substrate's, from where a common vacuum level puts them."}, "search": ["the learned potential PET-MAD, with D3's dispersion, relaxed 32 placings of 2 pairs of endings, and has a work of separation of 2.54 J/m² for this one", "BAs(111)B is made neutral by a partly filled outer plane, and ends, before relaxing and in 4 cells of its face, in B, As₄ at 2.1 Å, B₄ at 2.8 Å", "ZrH₂ ends, before relaxing and in one cell of its face, in H, Zr at 0.7 Å, H at 1.4 Å, H at 2.8 Å"], "other_endings": ["in the same DFT with BAs ending in As₃, B₄ at 0.7 Å, As₄ at 2.8 Å, which ranks 0.40 J/m² behind: electron barrier 0.39 eV, hole barrier 1.36 eV, dipole −0.79 eV and work of separation 1.78 J/m², with a bare ionisation energy of 5.98 eV for BAs and H–As nearest across (its joined cell's furthest atom, of B, moved 0.89 Å; less sure, for a field in a slab and states deep in a bare slab's gap)"], "bonding": "shortest distance across 2.36 Å (H–B, the film's atom first); contacts within 1.17 times their covalent radii and 0.7 Å of both atoms' shortest: Zr–B 7.6 per nm² at 2.63 Å, Zr–As 10.1 per nm² at 2.79–2.81 Å", "structure": {"cell_A": [[6.761, 0.0, 0.0], [-3.38, 5.855, 0.0], [0.0, 0.0, 44.8]], "symbols": "B B B As As As As B B B B As As As As B B B B As As As As B B B B As As As As B B B B As As As As B B B B As As As As B B B B As As As As B B B B As As As As B H Zr H H Zr H H Zr H H Zr H H Zr H H Zr H H Zr H H Zr H H Zr H H Zr H H Zr H H Zr H H Zr H H Zr H H Zr H H Zr H", "substrate_atoms": 64, "positions_from_the_learned_potential_A": [[0.07, 3.87, 6.57], [1.69, 1.06, 6.57], [3.32, 3.87, 6.58], [3.5, 1.89, 6.71], [1.69, 5.02, 6.72], [-0.11, 1.89, 6.72], [-1.69, 4.88, 6.78], [1.69, 4.89, 8.86], [3.39, 1.95, 8.87], [-1.69, 4.88, 8.92], [-0.0, 1.95, 8.86], [-1.69, 2.93, 9.57], [-0.0, 0.0, 9.57], [1.69, 2.93, 9.56], [3.39, 0.0, 9.57], [0.0, 0.0, 11.63], [-1.69, 2.93, 11.63], [3.38, -0.0, 11.63], [1.69, 2.93, 11.63], [0.0, 3.9, 12.32], [1.69, 0.98, 12.32], [3.38, 3.9, 12.32], [5.07, 0.98, 12.32], [1.69, 0.98, 14.39], [0.0, 3.9, 14.39], [5.07, 0.98, 14.39], [3.38, 3.9, 14.39], [1.69, 4.88, 15.08], [3.38, 1.95, 15.08], [-1.69, 4.88, 15.08], [0.0, 1.95, 15.08], [3.38, 1.95, 17.15], [1.69, 4.88, 17.15], [0.0, 1.95, 17.15], [-1.69, 4.88, 17.15], [0.0, 0.0, 17.84], [-1.69, 2.93, 17.84], [3.38, -0.0, 17.84], [1.69, 2.93, 17.84], [-1.69, 2.93, 19.91], [-0.0, 0.0, 19.91], [1.69, 2.93, 19.91], [3.38, -0.0, 19.91], [1.69, 0.98, 20.6], [0.0, 3.9, 20.6], [5.07, 0.98, 20.6], [3.38, 3.9, 20.6], [-0.0, 3.91, 22.66], [1.69, 0.97, 22.66], [3.38, 3.9, 22.67], [5.06, 0.97, 22.66], [3.38, 1.94, 23.34], [1.68, 4.88, 23.34], [-0.0, 1.95, 23.32], [-1.69, 4.88, 23.34], [1.63, 4.91, 25.4], [3.37, 1.88, 25.4], [-1.64, 4.91, 25.4], [-0.0, 1.95, 25.35], [5.01, 2.96, 26.13], [3.37, 5.79, 26.13], [1.74, 2.96, 26.13], [-0.01, 5.85, 26.23], [-0.01, 1.94, 27.12], [-1.98, 4.71, 38.23], [-0.28, 5.68, 37.38], [3.11, 3.74, 36.71], [-0.13, 5.78, 35.34], [3.27, 3.85, 34.57], [-1.78, 4.83, 33.88], [3.34, 3.89, 32.5], [-1.73, 4.86, 31.81], [-0.03, 5.84, 31.13], [-1.72, 4.86, 29.7], [-0.0, 0.03, 28.93], [3.38, 3.9, 28.38], [1.4, 4.71, 38.23], [3.1, 5.68, 37.38], [-0.27, 3.74, 36.71], [3.25, 5.78, 35.34], [-0.11, 3.85, 34.57], [1.6, 4.83, 33.88], [-0.04, 3.89, 32.5], [1.67, 4.86, 31.81], [3.35, 5.84, 31.08], [1.71, 4.86, 29.7], [-0.0, 5.85, 29.05], [-0.0, 3.96, 28.45], [-0.29, 1.78, 38.23], [1.41, 2.76, 37.38], [4.8, 0.82, 36.71], [1.56, 2.85, 35.34], [4.96, 0.92, 34.57], [-0.09, 1.91, 33.88], [5.03, 0.96, 32.5], [-0.03, 1.94, 31.81], [1.67, 2.92, 31.08], [-0.01, 1.95, 29.77], [-1.67, 2.91, 28.93], [5.01, 0.94, 28.45], [3.09, 1.78, 38.23], [4.79, 2.76, 37.38], [1.42, 0.82, 36.71], [4.94, 2.85, 35.34], [1.58, 0.92, 34.57], [3.29, 1.91, 33.88], [1.65, 0.96, 32.5], [3.35, 1.95, 31.81], [5.04, 2.92, 31.08], [3.37, 1.97, 29.7], [1.66, 2.91, 28.93], [1.74, 0.94, 28.44]], "relaxed_positions_A": [[0.07, 3.87, 6.57], [1.69, 1.06, 6.57], [3.32, 3.87, 6.58], [3.5, 1.89, 6.71], [1.69, 5.02, 6.72], [-0.11, 1.89, 6.72], [-1.69, 4.88, 6.78], [1.69, 4.89, 8.86], [3.39, 1.95, 8.87], [-1.69, 4.88, 8.92], [-0.0, 1.95, 8.86], [-1.69, 2.93, 9.57], [-0.0, 0.0, 9.57], [1.69, 2.93, 9.56], [3.39, 0.0, 9.57], [0.0, 0.0, 11.63], [-1.69, 2.93, 11.63], [3.38, 0.0, 11.63], [1.69, 2.93, 11.63], [0.0, 3.9, 12.32], [1.69, 0.98, 12.32], [3.38, 3.9, 12.32], [5.07, 0.98, 12.32], [1.69, 0.98, 14.39], [0.0, 3.9, 14.39], [5.07, 0.98, 14.39], [3.38, 3.9, 14.39], [1.69, 4.88, 15.08], [3.38, 1.95, 15.08], [-1.69, 4.88, 15.08], [0.0, 1.95, 15.08], [3.38, 1.95, 17.15], [1.69, 4.88, 17.15], [0.0, 1.95, 17.15], [-1.69, 4.88, 17.15], [0.0, 0.0, 17.84], [-1.69, 2.93, 17.84], [3.38, 0.0, 17.84], [1.69, 2.93, 17.84], [-1.69, 2.93, 19.91], [0.0, 0.0, 19.91], [1.69, 2.93, 19.91], [3.38, 0.0, 19.91], [1.69, 0.98, 20.6], [0.0, 3.9, 20.6], [5.07, 0.98, 20.6], [3.38, 3.9, 20.6], [0.0, 3.91, 22.66], [1.7, 0.97, 22.66], [3.38, 3.9, 22.67], [5.07, 0.97, 22.66], [3.38, 1.95, 23.36], [1.69, 4.88, 23.35], [0.0, 1.95, 23.34], [-1.68, 4.88, 23.35], [1.64, 4.91, 25.41], [3.38, 1.89, 25.41], [-1.63, 4.91, 25.41], [0.01, 1.95, 25.37], [5.01, 2.97, 26.18], [3.39, 5.79, 26.18], [1.75, 2.97, 26.18], [0.01, 5.86, 26.24], [0.0, 1.95, 27.16], [-2.06, 4.65, 38.31], [-0.37, 5.62, 37.47], [3.03, 3.68, 36.79], [-0.22, 5.72, 35.42], [3.19, 3.78, 34.65], [-1.87, 4.77, 33.97], [3.32, 3.87, 32.55], [-1.74, 4.85, 31.85], [-0.04, 5.83, 31.18], [-1.71, 4.87, 29.74], [0.01, 0.04, 28.97], [3.38, 3.91, 28.43], [1.32, 4.65, 38.31], [3.01, 5.62, 37.47], [-0.35, 3.68, 36.79], [3.16, 5.72, 35.42], [-0.19, 3.78, 34.65], [1.51, 4.77, 33.97], [-0.06, 3.87, 32.56], [1.65, 4.85, 31.85], [3.34, 5.83, 31.13], [1.7, 4.87, 29.73], [0.0, 5.86, 29.05], [0.0, 3.97, 28.4], [-0.37, 1.72, 38.31], [1.32, 2.69, 37.47], [4.72, 0.75, 36.79], [1.47, 2.79, 35.42], [4.88, 0.86, 34.65], [-0.18, 1.84, 33.97], [5.01, 0.94, 32.56], [-0.05, 1.93, 31.84], [1.66, 2.91, 31.14], [-0.01, 1.95, 29.83], [-1.66, 2.92, 28.97], [5.02, 0.95, 28.41], [3.01, 1.72, 38.31], [4.7, 2.69, 37.47], [1.34, 0.75, 36.79], [4.85, 2.79, 35.42], [1.5, 0.86, 34.65], [3.2, 1.84, 33.97], [1.63, 0.94, 32.56], [3.34, 1.93, 31.85], [5.02, 2.91, 31.13], [3.37, 1.97, 29.74], [1.66, 2.92, 28.97], [1.75, 0.95, 28.41]], "largest_force_eV_per_A": 0.022}, "notes_on_the_results": {"warnings": ["Alone, the slab of BAs has states deep in its gap, as a face that isn't fully reconstructed does. Its bare levels, the dipole and the work may therefore be far from a real surface's, and so may the line-up where the crystals hardly bond.", "The joined cell has rearranged, moving an atom of B in BAs by 2.2 Å, and another search could end elsewhere.", "Alone, the slab of BAs has rearranged, moving an atom of B by 2.3 Å. Its bare levels are that slab's, and the work is measured against it."]}, "run_times": ["structure search with the learned potential PET-MAD and D3 (112 atoms): 457 s on 16 vCPUs (AMD EPYC).", "r²SCAN+rVV10 potentials and edges of a bulk crystal in our DFT code (2 atoms): 4 s on 16 vCPUs (AMD EPYC).", "HSE06 band edges of a bulk crystal in our DFT code (2 atoms): 8 s on 16 vCPUs (Intel Xeon).", "r²SCAN+rVV10 relaxation of a slab in our DFT code, 5 runs (48 to 112 atoms): 44 to 263 s each on 16 vCPUs (AMD EPYC).", "r²SCAN+rVV10 single point of a slab in our DFT code, 5 runs (48 to 112 atoms): 48 to 279 s each on 16 vCPUs (AMD EPYC, Intel Xeon)."]}